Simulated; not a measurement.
{"property": "nucleation of a metal on a surface: a small cluster, flat against heaped", "metal": "Sb", "atoms": 2, "substrate": "bare TaC(100)", "series": ["Sb clusters on bare TaC(100), by the number of atoms", "Clusters of 2 atoms on bare TaC(100), by the metal", "Clusters of 2 Sb atoms, by the substrate"], "slab": "The slab was cut from the bulk crystal, with 4 atomic layers. The lowest 2 are held at the bulk's places. Its cell has 104 atoms. ", "method": "Plane-wave PAW DFT, with a dipole correction, a 3×3 k-mesh and 0.15 eV of Gaussian smearing, from which the energies are extrapolated to none. r²SCAN+rVV10 (cutoff 450 eV) chose the structures. RPBE (420 eV) and PBEsol (420 eV) relaxed those again wherever they give a value, with no wider search. All are on r²SCAN+rVV10's lattice. In the DFT code each final energy had a search for lower electronic states with collinear spins, which doesn't try every magnetic order. There is no spin–orbit, zero-point or thermal term, and no vibrations were calculated. The free atom is in each method's lowest state, which needn't be the real atom's.", "search": "The learned potentials PET-MAD-S v1.6.0 and PET-OMat-S v1.0.0 (with D3) and a third one relaxed 350 random, grown and altered starts, and any that split or came within 4.3 Å of its periodic image was dropped. r²SCAN+rVV10 at 450 eV on a 2×2 k-mesh shifted off Γ began to relax 12 of their low structures, and went on with 7, of which 2 had the full settings. A potential also chose some of the relaxations' steps, but every structure here ends on DFT's own forces (at most 0.06 eV/Å, or 0.08 in the other relaxed methods).", "definitions": "A cluster is heaped if an atom sits on top of others, or stands over 1.2 Å above one and clearly further from the slab, so an upright one counts. Any other is called flat, and can be tilted, puckered or even three-dimensional. Either may be a saddle. One under which a bond of the slab has parted counts apart, as reacted. Reactions, alloying and defects weren't searched for. But for their difference, the energies are of the lower of flat and heaped, and a positive binding is a gain.", "known_errors": "This method missed our own marks against measurements. In r²SCAN+rVV10, dimers' binding on metals had a median error of 47% (0.09 eV; always guessing the measured median gives 34%), too strong in 6 of 14, with the right sign in 10 of 11 changes over 0.1 eV. Lone atoms' binding, nearly all on metals, had a median error of 26% (0.53 eV; always guessing the measured median gives 15%), too strong in 21 of 26, with the right sign in 48 of 62 changes over 0.1 eV. Whether the flat cluster of six is the lower gave the observed wetting in 50 of 59 pairs, and wrongly said 'wets' in 9 and 'does not wet' in 0, while guessing that metals alone are wetted gets 50. No nitride, silica or passivated face was among these. A search of twice the effort from another seed, on 25 random pairs of this sort, ended over 0.1 eV lower for 8 of 129 structures and as much higher for 1 (by at most 1.2 eV, or 11% of that one's binding against free atoms). It found 6 forms that the first hadn't, and missed 3. With a denser mesh (and a metal one layer thicker) or a wider sheet, the binding per atom of 12 clusters of four against free atoms moved by at most 0.09 eV (2%). Heaped less flat moved by at most 0.11 eV (10% of its mean size), but for one case whose new search missed the lowest heap, by 2.0 eV.", "energies_eV": {"heaped less flat, for the whole cluster (positive if flat is lower)": {"r²SCAN+rVV10": 1.56, "RPBE": 1.14}, "binding per atom, against lone adatoms": {"r²SCAN+rVV10": -0.54, "RPBE": -0.4}, "binding of the last atom, against a lone adatom": {"r²SCAN+rVV10": -1.09, "RPBE": -0.79}, "binding per atom, against free atoms": {"r²SCAN+rVV10": 2.83, "RPBE": 2.22}}, "agreement_on_the_sign": {"heaped less flat, for the whole cluster (positive if flat is lower)": "all 2 methods agree", "binding per atom, against lone adatoms": "all 2 methods agree"}, "changes_of_form": ["In PBEsol the flat cluster fell apart.", "Of the flat structures that r²SCAN+rVV10 followed, 5 fell apart. So the one that is given may be barely stable, or a saddle."], "structures_in_r²SCAN+rVV10": {"surface_cell_ang": [[11.35, 0.0], [0.0, 11.35]], "flat": {"shape": "a line", "raised_atoms": 0, "distances_between_neighbours_ang": [2.8], "each_atom's_nearest_in_the_slab_ang": ["C 2.72, Ta 2.98, Ta 3.00", "C 2.72, Ta 2.98, Ta 3.00"], "heights_over_the_clean_slab's_highest_atom_but_H_ang": [2.41, 2.41], "largest_move_of_a_slab_atom_but_H_ang": 0.13, "bader_charge_e": -0.41, "atoms'_Hirshfeld_moments_muB": [0.0, 0.0], "moment_of_the_cell_muB": 0.0, "work_function_eV": 4.24, "binding_within_the_cluster_lifted_off_and_frozen_eV": 2.36, "binding_of_that_frozen_cluster_to_the_slab_eV": 3.3, "distance_to_its_periodic_image_ang": 8.6, "atoms_from_its_middle_ang": ["Sb -1.37 -0.28 0.00", "Sb 1.37 0.28 0.00"], "nearest_slab_atoms_ang": ["C -2.06 -1.26 -2.45", "C 2.39 -0.38 -2.44", "Ta 0.17 -0.84 -2.48", "Ta -2.46 0.99 -2.49", "Ta 1.89 1.85 -2.49", "C -0.29 1.44 -2.54"]}, "heaped": {"shape": "a line", "raised_atoms": 1, "distances_between_neighbours_ang": [2.6], "each_atom's_nearest_in_the_slab_ang": ["C 5.30", "C 2.95, C 2.96, Ta 2.96, Ta 2.98"], "heights_over_the_clean_slab's_highest_atom_but_H_ang": [5.0, 2.41], "largest_move_of_a_slab_atom_but_H_ang": 0.09, "bader_charge_e": -0.34, "atoms'_Hirshfeld_moments_muB": [1.0, -0.1], "moment_of_the_cell_muB": 1.1, "work_function_eV": 4.18, "binding_within_the_cluster_lifted_off_and_frozen_eV": 2.73, "binding_of_that_frozen_cluster_to_the_slab_eV": 1.36, "distance_to_its_periodic_image_ang": 11.4, "atoms_from_its_middle_ang": ["Sb 0.06 -0.01 1.30", "Sb -0.06 0.01 -1.30"], "nearest_slab_atoms_ang": ["C 0.82 1.35 -3.77", "C -0.97 -1.33 -3.77", "Ta 1.26 -0.88 -3.80", "Ta -1.41 0.90 -3.80"]}}, "lone_adatom": {"binding_against_the_free_atom_eV": {"r²SCAN+rVV10": 3.37, "RPBE": 2.62, "PBEsol": 3.6}, "in_r²SCAN+rVV10": {"each_atom's_nearest_in_the_slab_ang": ["C 2.16"], "heights_over_the_clean_slab's_highest_atom_but_H_ang": [2.01], "largest_move_of_a_slab_atom_but_H_ang": 0.15, "bader_charge_e": -0.14, "atoms'_Hirshfeld_moments_muB": [0.0], "moment_of_the_cell_muB": 0.0, "work_function_eV": 3.81}}, "free_atom's_unpaired_electrons": {"r²SCAN+rVV10": 3.0, "RPBE": 3.0, "PBEsol": 3.0}, "clean_slab_in_r²SCAN+rVV10": {"work_function_eV": 3.57}, "run_times": ["relaxations with a learned potential, and not DFT, 4 runs (105 to 106 atoms): 1 to 11 s each on one shared H100.", "search for a cluster's structures on the learned potential PET-MAD-S v1.6.0, 2 runs (105 to 106 atoms): 147 to 369 s each on 8 vCPUs (AMD EPYC).", "search for a cluster's structures on the learned potential PET-OMat-S v1.0.0, 2 runs (105 to 106 atoms): 90 to 273 s each on 8 vCPUs (Intel Xeon).", "r²SCAN+rVV10 points of a first look at a cluster, in the DFT code, 5 runs (105 to 106 atoms): 12 to 14 s each on one H100.", "r²SCAN+rVV10 points of a first look at a cluster (first steps chosen on PET-MAD-S v1.6.0, corrected to them), in the DFT code, 6 runs (105 to 106 atoms): 20 to 26 s each on one H100.", "r²SCAN+rVV10 points of a first look at a cluster (first steps chosen on PET-OMat-S v1.0.0, corrected to them), in the DFT code, 5 runs (105 to 106 atoms): 17 to 34 s each on one H100.", "r²SCAN+rVV10 points that relax a cluster (first steps chosen on PET-OMat-S v1.0.0, corrected to them), in the DFT code, 3 runs (106 atoms): 21 to 30 s each on one H100.", "r²SCAN+rVV10 points that relax a cluster (first steps chosen on PET-MAD-S v1.6.0, corrected to them), in the DFT code, 3 runs (105 to 106 atoms): 20 to 58 s each on one H100.", "r²SCAN+rVV10 points that relax a cluster, with the search for lower states, in the DFT code, 2 runs (106 atoms): 100 to 119 s each on one H100.", "RPBE points that relax a cluster, with the search for lower states, in the DFT code, 2 runs (106 atoms): 37 to 54 s each on one H100.", "PBEsol points that relax a cluster, with the search for lower states, in the DFT code, 2 runs (106 atoms): 37 to 82 s each on one H100.", "r²SCAN+rVV10 single points of a cluster lifted off its slab, with the search for lower states, in the DFT code, 2 runs (2 atoms): 9 to 10 s each on one H100.", "r²SCAN+rVV10 relaxation of a clean slab (104 atoms): 1,177 s on 16 vCPUs (AMD EPYC).", "test of whether clusters break a slab's bonds, on the learned potential PET-MAD-S v1.6.0 (108 atoms): 90 s on 4 vCPUs (Intel Xeon).", "test of whether clusters break a slab's bonds, on the learned potential PET-OMat-S v1.0.0 (108 atoms): 87 s on 4 vCPUs (Intel Xeon).", "drawing of a cluster's random starts, 14 runs (105 to 110 atoms): 2 to 6 s each on 4 vCPUs (AMD EPYC, Intel Xeon).", "r²SCAN+rVV10 points that relax a cluster, with the search for lower states (first steps chosen on PET-MAD-S v1.6.0, corrected to them), in the DFT code (105 atoms): 77 s on one H100.", "RPBE relaxation of a clean slab, 2 runs (104 atoms): 43 to 928 s each on 16 vCPUs (AMD EPYC, Intel Xeon).", "RPBE points that relax a cluster, with the search for lower states (first steps chosen on PET-MAD-S v1.6.0, corrected to them), in the DFT code (105 atoms): 38 s on one H100.", "PBEsol relaxation of a clean slab, 2 runs (104 atoms): 40 to 689 s each on 16 vCPUs (AMD EPYC, Intel Xeon).", "PBEsol points that relax a cluster, with the search for lower states (first steps chosen on PET-MAD-S v1.6.0, corrected to them), in the DFT code (105 atoms): 41 s on one H100.", "r²SCAN+rVV10 single point of a clean slab, with the search for lower states, in the DFT code (104 atoms): 771 s on 16 vCPUs (AMD EPYC).", "r²SCAN+rVV10 states of a free atom in the DFT code (1 atoms): 40 s on 8 vCPUs (AMD EPYC).", "RPBE single point of a clean slab, with the search for lower states, in the DFT code (104 atoms): 477 s on 16 vCPUs (AMD EPYC).", "RPBE states of a free atom in the DFT code (1 atoms): 14 s on 8 vCPUs (AMD EPYC).", "PBEsol single point of a clean slab, with the search for lower states, in the DFT code (104 atoms): 476 s on 16 vCPUs (AMD EPYC).", "PBEsol states of a free atom in the DFT code (1 atoms): 12 s on 8 vCPUs (AMD EPYC)."]}